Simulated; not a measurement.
{"formula": "Sr5Pt2Ag", "space_group": "I4/mcm", "property": "core-level binding energy in X-ray photoemission", "of": {"line": "Ag 3d5/2"}, "method": {"name": "HSE06 without the valence electrons' spin–orbit coupling, with a core electron lifted to the Fermi level on one atom in a supercell of 64 atoms, and the valence electrons relaxed (ΔSCF)", "program": "dft", "known_error": "In our tests without moments, this calculation in HSE06 put 15 measured lines of elements past Ti too low by 0.4 to 2.8 eV, so only differences between one element's crystals should be set against measurements."}, "notes": ["The energies are the calculation's own, with no measured line to set their scale. In the supercell, the DFT code's search for a lower state of the electrons was off. Satellites, vibrations and surfaces are left out."], "structure": {"cell": {"a": 8.2, "c": 15.383}, "sites": [["Sr", "4c", 0, 0, 0], ["Sr", "16l", 0.1693, 0.6693, 0.1333], ["Pt", "8h", 0.3754, 0.8754, 0], ["Ag", "4a", 0, 0, 0.25]], "relaxed_in": "r²SCAN", "starting_structure": "a guess, made by putting other elements into another crystal's structure, and relaxing or resizing it with learned potentials"}, "values": {"binding_energy_from_the_fermi_level_eV": 366.39, "counted_from": "the Fermi level"}, "ground_state": {"method": "r²SCAN", "program": "dft", "energy_above_hull_meV_per_atom": 2, "magnetic_order": "none"}, "notes_on_the_results": {"notes": ["The same calculation in plain r²SCAN gives 368.63 eV. Part of that difference is the core's own, and alike in all of the element's crystals."]}, "run_times": {"this_property": ["HSE06 single point (16 atoms, 72 k-points): 5.6 min on 16 vCPUs (AMD EPYC).", "HSE06 ΔSCF core-level binding energy from a ground state and a spin-polarised core-hole run (64 atoms, 18 k-points): 4.0 h on 32 vCPUs (Intel Xeon).", "r²SCAN single point (16 atoms, 72 k-points): 17 s on 4 vCPUs (AMD EPYC).", "r²SCAN ΔSCF core-level binding energy from a ground state and a spin-polarised core-hole run (64 atoms, 18 k-points): 13 min on 16 vCPUs (AMD EPYC).", "Together these used 132 vCPU-hours."]}}